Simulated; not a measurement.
{"formula": "FrNbF6", "space_group": "P4_2/mcm", "property": "Bader charges", "method": {"name": "r²SCAN, with Bader's analysis of the density", "program": "our DFT code", "known_error": "In our tests on over 100 crystals, our DFT code's and VASP's mean charges of an element differed by 0.01 e in the median, and by about 0.3 e at most, in perchlorates, where our DFT code's match a calculation with all the electrons."}, "notes": ["A Bader charge is not an oxidation state: in a salt it's usually smaller, and in an alloy it also counts how the atoms share the space.", "Our own script averages the atoms' charges, and gives any maximum of the density on a bond between two like atoms of a non-metal or metalloid to those atoms.", "The values leave out spin–orbit coupling.", "The remaining notes are on the crystal's structure and ground state.", "Rough estimates, from structures that learned potentials relaxed, put some other structures of this formula higher, and DFT didn't calculate them.", "Nearly all the compounds of Fr from which the hull is built are copies of like elements' compounds, so a missing competing phase is likelier than usual.", "The gap of a halide in r²SCAN is typically 25 to 35% too narrow, by our tests.", "With spin–orbit coupling a gap in r²SCAN is usually too narrow, so it needn't be nearer the real one than the gap without."], "values": {"mean_charges_e": {"Fr": 0.98, "Nb": 3.17, "F": -0.69}, "mean_basin_volumes_Å3": {"Fr": 42.8, "Nb": 8.5, "F": 17.9}}, "structure": {"cell": {"a": 5.792, "c": 10.438}, "sites": [["Fr", "2b", 0, 0, 0.25], ["Nb", "2c", 0.5, 0.5, 0], ["F", "4i", 0.2665, 0.2665, 0], ["F", "8o", 0.3355, 0.3355, 0.3714]], "relaxed_in": "r²SCAN", "starting_structure": "a guess, made by putting other elements into another crystal's structure, with its cell estimated from like compounds, by learned potentials and a fit to DFT's volumes"}, "ground_state": {"method": "r²SCAN", "program": "our DFT code", "energy_above_hull_meV_per_atom": 0, "magnetic_order": "none"}, "notes_on_the_results": {"notes": ["The basins leave out 9% of the cell, where the density is under 0.001 electrons per bohr³."]}, "run_times": {"this_property": ["Our DFT code, r²SCAN single point with Bader charges (16 atoms, 128 k-points): 37 s on 4 vCPUs (Intel Xeon)."]}}